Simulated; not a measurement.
{"what": "One Ar atom of 25 eV hits a rearranged form of amorphous Si₃N₄ with NH₂ and NH, along the normal, as an ion from a plasma would", "aimed_at": "a point 0.1 Å from the highest Si atom", "series": "Other records change one of the energy, the projectile, the angle, the aim and the surface.", "method": "Born–Oppenheimer dynamics on r²SCAN forces from plane-wave PAW DFT in VASP, at a cutoff of 400 eV, with the PAW files Si_GW, N_GW_new, H_GW and Ar_GW, the Γ point, Gaussian smearing of 0.08 eV and no dipole correction. Our script moved the atoms by velocity Verlet, with a varying time step. The slab was relaxed in r²SCAN, to forces of 0.04 eV/Å, and starts at rest, with no thermal or zero-point motion. The Ar arrives as a neutral atom with 25 eV far from the surface, and stands for an ion that has been neutralised on its way in. The atoms at the slab's back are on weak springs, with friction and a mass of at least 16 daltons, so that they take up the shock as a deep solid would. Atoms over 6.1 Å to the side of the first contact have a weaker friction, which takes up what would have spread sideways, unless the projectile has touched them or they're off their sites. Spin-polarised states are tried as atoms come loose. They're also tried every 70 steps while a bond is broken. If a trial's state is lower, and the atom or group that gains the moment is loose, that gets the difference back as motion, having been pulled back by too high a state. Otherwise the difference is lost. Whatever comes clear of the slab is taken out of the cell, and its energy is corrected for the rest of its way by calculating it and the slab apart. The run ends 60 fs after the last atom had 1 eV or was on its way out, or at a limit of time or steps. It goes on for up to 510 fs after the hardest collision while a halogen, or a projectile heavier than He, is driven in and most of the energy is potential, since it may then rebound. If a bond has changed, an atom other than H is over 2 Å from its place, or the slab has gained or lost an atom, it's then relaxed with its back held, which is a sudden quench.", "surface": "The slab was cut from a glass that learned NEP potentials quenched from the melt, and that r²SCAN+rVV10 relaxed to zero stress. Its lower part is held, and the cut bonds there are capped with H. The learned PET-MAD-S 1.6 annealed both the glass and the slab's top, and r²SCAN+rVV10 then chose among several forms. This is one patch of 1.2 nm² of one glass, whose sites differ from each other and from other patches'. Its top has tetrahedra that share an edge, which may be unusually reactive. All that, and any count in its name, describes the surface as it was first made. A further search with nothing added, on learned potentials and then in DFT, found a rearranged form, which is the start here. Its energy against the first, in eV a cell, is -0.89 in r²SCAN+rVV10, -1.07 in RPBE and -0.80 in rev-vdW-DF2. Back bonds broken: 3 Si–N. New ones: 2 Si–N. It has 2 more NH and 1 fewer NH₂. Pairs of tetrahedra that share an edge, which may be unusually reactive: 6, against 5 at first. A real surface needn't have this form. For this impact it was repeated sideways, to 2 times the area. The cell is Si₆₂N₉₂H₅₆, over 233 Å², and 10.2 Å thick. Here only 54 atoms count as its back, and the rest are free.", "known_errors": "This is one trajectory, and no yield or mean. The first collision changes smoothly with the aim and the energy, but what leaves and what damage stays can change wholly with a shift of a few tenths of an Å, as a real surface's vibrations would bring. The surface is undamaged, where one under a plasma is soon disordered. The electrons stay in their ground state, so an ion's neutralisation energy and any heating of the electrons are left out. Along the part of its path that lies no more than 1 Å outside the slab, Lindhard and Scharff's formula puts the projectile's loss to them at 0.7 eV (3% of its energy), which is only a rough guide for so slow an atom, and ignores the slab's gap, which should lessen it. The usual cells' sizes and frictions were tested with the learned potential NEP89 and a ZBL repulsion, on 780 impacts of Ar at 25 to 75 eV on 13 surfaces, against cells of about 800 to 1,500 atoms, which for the amorphous ones were wider but no deeper. The projectile's fate was the same in 97%, and the energy that it kept differed by a mean 0.4% of the impact's. Where either cell lost an atom off its top, both lost as many in about 70%. The counts of broken bonds differed by 28% of their mean. This sort of impact hasn't been checked against measurements.", "doubts": ["Some of these results are doubtful; see the notes after them."], "depths": "Depths count down from the host's top, which is the highest atom of its own elements in the slab at rest, outside any loose molecule, and are negative above that. Bonds are judged by distance.", "first_atoms_near_the_line_of_flight_in_r²SCAN": [{"atom": "H", "depth_Å": -0.73, "off_the_line_by_Å": 0.6, "bonded_to": "1 N", "its_shortest_bond_Å": 1.01, "Bader_charge_e": 0.49}, {"atom": "N", "depth_Å": 0.0, "off_the_line_by_Å": 0.66, "bonded_to": "1 Si and 2 H", "its_shortest_bond_Å": 1.01, "Bader_charge_e": -1.77}, {"atom": "H", "depth_Å": -0.02, "off_the_line_by_Å": 1.68, "bonded_to": "1 N", "its_shortest_bond_Å": 1.02, "Bader_charge_e": 0.53}, {"atom": "Si", "depth_Å": 1.51, "off_the_line_by_Å": 0.1, "bonded_to": "4 N", "its_shortest_bond_Å": 1.69, "Bader_charge_e": 3.07}], "outcome_in_r²SCAN": "The Ar is reflected, and keeps 1.71 eV (6.8% of its energy). Nothing else leaves within 347 fs. Once relaxed, atoms of the slab that have moved by over 1 Å: 1 Si, 3 N and 7 H (the deepest began 2.6 Å beneath the host's top). The furthest move is 3.73 Å. Bonds between its remaining atoms that are broken: 3 Si–N and 1 N–H. New ones: 3 Si–N, 1 Si–H and 1 N–N (1.43 to 1.95 Å).", "the_trajectory_in_r²SCAN": {"fs": 347, "steps": 400, "the_projectile's_greatest_depth_Å": 0.25, "its_closest_approaches_Å": {"H": 1.61, "N": 1.78, "Si": 2.13}, "what_came_clear": [{"what": "Ar", "through": "the top", "clear_after_fs": 175, "kinetic_energy_far_away_eV": 1.71, "degrees_from_the_normal": 56, "turned_by_degrees": 124, "cost_of_the_rest_of_its_way_when_taken_out_eV": 0.03}], "greatest_kinetic_energy_of_one_of_the_slab's_atoms_eV": {"Si": {"in_the_trajectory": 0.96, "from_a_head-on_collision_of_two_free_atoms": 24.24}, "N": {"in_the_trajectory": 10.8, "from_a_head-on_collision_of_two_free_atoms": 19.22}, "H": {"in_the_trajectory": 2.95, "from_a_head-on_collision_of_two_free_atoms": 2.4}}, "where_the_energy_is_at_the_end_eV": {"the_motion_of_all_that_left": 1.71, "the_motion_of_all_that_stayed": 6.68, "potential_energy": 9.08, "taken_up_by_friction": 8.32, "lost_by_the_total's_error": -0.81}, "some_steps": {"columns": ["fs", "the projectile's depth, Å", "its kinetic energy, eV", "its nearest atom, Å", "the slab's kinetic energy, eV", "the potential energy, eV"], "rows": [[1.2, -3.65, 25.01, "H 2.98", 0.0, -0.01], [7.1, -3.0, 24.93, "H 2.35", 0.0, 0.08], [13.0, -2.35, 23.94, "H 1.79", 0.05, 1.02], [19.0, -1.74, 19.15, "H 1.67", 1.44, 4.43], [24.1, -1.3, 12.8, "N 1.78", 4.56, 7.67], [26.5, -1.12, 10.27, "N 1.81", 7.1, 7.65], [36.8, -0.54, 6.47, "Si 2.36", 13.07, 5.48], [50.7, 0.01, 2.4, "N 2.11", 7.86, 14.82], [80.8, 0.23, 0.79, "H 2.53", 8.74, 15.52], [108.7, -0.01, 1.09, "H 2.57", 8.91, 14.59], [153.9, -0.64, 1.73, "H 2.85", 7.1, 14.0], [174.7, -0.98, 1.74, "H 3.50", 8.25, 12.15], [215.2, null, null, null, 7.04, 12.17], [337.1, null, null, null, 7.07, 8.93]]}}, "the_hardest_collision": {"about": "The step with the greatest force on the projectile, before anything had left. Its potential energy counts from the slab at rest and the projectile far away, and is a single point in each method on r²SCAN's structures.", "fs": 24.1, "depth_Å": -1.3, "nearest_atom": "N", "distance_Å": 1.78, "r²SCAN_force_eV_per_Å": 18.4, "the_projectile's_kinetic_energy_eV": 12.8, "potential_energy_eV": {"r²SCAN": 7.67, "r²SCAN+rVV10": 7.57, "PBEsol": 7.15, "RPBE": 7.9}, "the_methods'_spread": "0.75 eV, which is 3% of the impact's energy"}, "afterwards": {"about": "The slab was relaxed in r²SCAN to forces of 0.07 eV/Å, which can leave a few tenths of an eV of strain. The lasting energy is that of this slab, and of each atom or group that was taken out, relaxed and at rest, over the untouched slab's and the free projectile's. The other methods' are single points on r²SCAN's structures.", "lasting_energy_eV (negative is downhill)": {"r²SCAN": 3.47, "r²SCAN+rVV10": 3.41, "PBEsol": 3.13, "RPBE": 3.13}, "methods_on_its_sign": "they agree", "starting_places_with_no_like_atom_within_1_Å": "1 Si, 3 N and 7 H", "the_furthest_moves_of_over_1_Å": ["N from 0.42 0.51 0.00 to 2.87 2.61 -1.87", "H from 0.58 -0.17 0.73 to -1.23 0.26 -0.50", "H from -2.10 -1.49 -1.05 to -2.58 -3.24 -1.68", "H from 1.14 1.23 0.02 to 2.26 2.08 -1.26", "N from -1.15 -1.44 -1.40 to -2.28 -2.39 -2.14", "H from 0.36 3.77 -1.36 to -0.21 4.91 -2.00", "H from 4.27 2.47 0.19 to 5.49 2.48 0.57", "H from -2.31 -0.06 -2.60 to -3.17 -0.38 -1.71", "N from 3.70 2.96 -0.50 to 4.82 3.01 0.03", "H from 3.62 3.94 -0.24 to 4.59 3.91 0.44"]}, "starting_structure": {"about": "36 atoms at and beneath the first contact, relaxed in r²SCAN. All places are in Cartesian Å, with x and y from the aim, and z from the host's top. The line of flight crosses x = y = 0 at z = -1.51.", "cell": [[-10.136, 10.854, 0.0], [-11.321, -10.854, 0.0], [0.0, 0.0, 24.2]], "r²SCAN_gap_on_these_k-points_eV": 4.22, "atoms": ["H 0.58 -0.17 0.73", "H 4.27 2.47 0.19", "H 1.14 1.23 0.02", "N 0.42 0.51 0.00", "H 3.62 3.94 -0.24", "N 3.70 2.96 -0.50", "H 3.55 -1.72 -0.78", "H -2.10 -1.49 -1.05", "H 1.62 4.81 -1.13", "H 3.09 -3.88 -1.33", "H 0.36 3.77 -1.36", "N -1.15 -1.44 -1.40", "N 3.35 -1.00 -1.45", "Si -0.09 -0.03 -1.51", "N 0.96 4.46 -1.81", "H -1.00 2.10 -2.11", "Si 4.18 2.64 -2.12", "H 0.01 -4.49 -2.41", "N -0.42 1.36 -2.50", "Si 4.49 -0.31 -2.51", "H -2.31 -0.06 -2.60", "N 0.77 -0.95 -2.66", "N -3.27 -0.33 -2.77", "Si -0.45 -2.13 -2.84", "Si 2.36 -1.18 -2.88", "N 0.24 -3.67 -2.98", "N -3.28 2.45 -3.13", "Si -4.21 1.06 -3.14", "N 2.73 2.57 -3.15", "Si 1.69 3.96 -3.30", "N 2.74 -2.64 -3.67", "N 3.28 0.00 -3.70", "H -2.51 2.29 -3.80", "Si -0.05 1.66 -4.17", "N -1.26 -1.92 -4.34", "N 1.21 0.83 -5.03"]}, "notes_on_the_results": {"doubts": ["The total energy rose by up to 0.83 eV (3% of the impact's energy).", "The run reached its limit of steps at 347 fs, while an atom was still fast or loose or might rebound, so more might yet have happened."]}, "run_times": ["r²SCAN relaxation in VASP (210 atoms): 3,428 s on 32 vCPUs (Intel Xeon).", "single points of a free atom or molecule in VASP, in several spin states (r²SCAN) (1 atoms): 32 s on 16 vCPUs (AMD EPYC).", "a leg of a r²SCAN trajectory in VASP, 5 runs (211 atoms): 3,202 to 7,355 s each on 32 vCPUs (AMD EPYC, Intel Xeon).", "single points in VASP (r²SCAN, r²SCAN+rVV10, PBEsol, RPBE), 3 runs (210 to 211 atoms): 369 to 425 s each on 32 vCPUs (AMD EPYC, Intel Xeon).", "single points of a free atom or molecule in VASP, in several spin states (r²SCAN, r²SCAN+rVV10, PBEsol, RPBE) (1 atoms): 54 s on 16 vCPUs (AMD EPYC).", "r²SCAN relaxation in VASP, after an impact (210 atoms): 3,853 s on 32 vCPUs (Intel Xeon).", "r²SCAN single point in VASP, with Bader's charges by critic2 (210 atoms): 296 s on 32 vCPUs (AMD EPYC)."]}